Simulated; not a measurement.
{"formula": "RbHIF7", "space_group": "P-1", "property": "Bader charges", "method": {"name": "r²SCAN, with Bader's analysis of the density", "program": "our DFT code", "known_error": "In our tests on over 100 crystals, our DFT code's and VASP's mean charges of an element differed by 0.01 e in the median, and by about 0.3 e at most, in perchlorates, where our DFT code's match a calculation with all the electrons."}, "notes": ["Sites are numbered by element in the order of the structure's list, and are given only where an element's atoms differ by 0.05 e or more.", "A Bader charge is not an oxidation state: in a salt it's usually smaller, and in an alloy it also counts how the atoms share the space.", "Our own script averages the atoms' charges, and gives any maximum of the density on a bond between two like atoms of a non-metal or metalloid to those atoms.", "The values leave out spin–orbit coupling.", "The remaining notes are on the crystal's structure and ground state.", "The gap of a halide in r²SCAN is typically 25 to 35% too narrow, by our tests.", "With spin–orbit coupling a gap in r²SCAN is usually too narrow, so it needn't be nearer the real one than the gap without."], "values": {"mean_charges_e": {"Rb": 0.94, "H": 0.74, "I": 3.19, "F": -0.7}, "charges_of_unlike_sites_e": {"F1": -0.77, "F2": -0.67, "F3": -0.67, "F4": -0.8, "F5": -0.67, "F6": -0.64, "F7": -0.66}, "mean_basin_volumes_Å3": {"Rb": 25.8, "H": 0.9, "I": 12.2, "F": 15.8}}, "structure": {"cell": {"a": 5.12, "b": 7.986, "c": 8.152, "alpha": 110.05, "beta": 105.22, "gamma": 92.75}, "sites": [["Rb", "2i", 0.1573, 0.3304, 0.2337], ["H", "2i", 0.1906, 0.7081, 0.5563], ["I", "2i", 0.3086, 0.1502, 0.7447], ["F", "2i", 0.0498, 0.8382, 0.5275], ["F", "2i", 0.117, 0.3406, 0.8565], ["F", "2i", 0.2131, 0.0325, 0.8995], ["F", "2i", 0.2797, 0.611, 0.5902], ["F", "2i", 0.4001, 0.9936, 0.2865], ["F", "2i", 0.4239, 0.7247, 0.0319], ["F", "2i", 0.4972, 0.3181, 0.6775]], "relaxed_in": "r²SCAN", "starting_structure": "a guess, made by putting other elements into another crystal's structure, and relaxing or resizing it with learned potentials"}, "ground_state": {"method": "r²SCAN", "program": "our DFT code", "energy_above_hull_meV_per_atom": 0, "magnetic_order": "none"}, "run_times": {"this_property": ["Our DFT code, r²SCAN single point with Bader charges (20 atoms, 144 k-points): 17 s on 16 vCPUs (Intel Xeon)."]}}